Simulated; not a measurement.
{"series": "Pairs of Na on a site of Ca with a defect between the sites in fluorite-type CaF2, at the charge +1", "what_changes": "the partner", "about": "These values are gathered from the members' own records, and the series may have further members that aren't given here. A pair of members is compared in the methods that have both. The methods disagree on it if two put it in opposite orders, each by more than any stated margin, and it's otherwise too close to tell if one is within that margin. Signs are counted likewise. A percentage is null where the mean size is within the margin. Agreement between methods doesn't show that they're right.", "quantities": [{"quantity": "the relaxation volume with the Fermi level tied to the conduction band's edge, in Å³", "methods_and_checks": ["Plane-wave PAW DFT, from supercells' stresses, with each method on its own lattice. Against measurements, and as a share of their mean size, HSE06 missed the volumes of 12 dopants in Si, Ge, GaAs and diamond by 20% on average, the pressure shifts of 16 levels in Si, Ge, GaAs and InP by 19%, and the traceless dipoles of 6 defects in Si and diamond by 26%, with every clear sign right. Most of those levels' shifts are largely the band's own. No other host was checked, and so no oxide or nitride."], "members": [{"member": "an interstitial F", "HSE06": 28.1, "DD-r²SCAN": 26.5, "r²SCAN": 25.0}, {"member": "an interstitial H", "HSE06": 20.0, "DD-r²SCAN": 17.4, "r²SCAN": 17.0}], "agreement": {"margin": 0.7, "all methods": {"on_each_member's_sign": {"agree": 2, "disagree": 0}, "on_each_pair's_order": {"agree": 1, "disagree": 0}}, "DD-r²SCAN against HSE06": {"on_each_member's_sign": {"agree": 2, "disagree": 0}, "on_each_pair's_order": {"agree": 1, "disagree": 0}, "mean_difference": -2.1, "mean_absolute_difference_as_percent_of_the_mean_size": 8.7, "mean_absolute_difference_in_changes_between_members_as_percent_of_their_mean_size": 12.3}, "r²SCAN against HSE06": {"on_each_member's_sign": {"agree": 2, "disagree": 0}, "on_each_pair's_order": {"agree": 1, "disagree": 0}, "mean_difference": -3.05, "mean_absolute_difference_as_percent_of_the_mean_size": 12.7, "mean_absolute_difference_in_changes_between_members_as_percent_of_their_mean_size": 1.2}}}]}